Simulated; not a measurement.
{"property": "migration barrier, by several methods", "host": "C", "host_structure": "diamond-cubic", "defect": "interstitial H", "charge": -1, "unpaired_electrons": 0, "definition": "The highest point of the lowest path that was found on which the guest can travel without end in at least one direction, counted from the defect's lowest form (a form is a relaxed local minimum), at a fixed charge and spin. As for diffusion in equilibrium, the path needn't pass through that form, though a guest that starts there has to get out of it first. The guest may take a host atom's site while that atom stays beside it (within 3.3 Å for the lowest form, unless the path has a lower one, and about 4.7 Å on the way, or 0.3 Å more in the larger cell). It leaves out the energy to form the defect, and any trapping at others. That path is r²SCAN's, for travel in all three dimensions. A rough first look in r²SCAN tried the charges +1 and −1. This one was taken as the lowest of those over part of the gap. It needn't be the stable one at a given Fermi level.", "in_every_method": "The structures are r²SCAN's, in fixed supercells on the host's r²SCAN lattice, and the other methods' values are at those. A method shares the doubts of those that it builds on. There is no zero-point, thermal or spin–orbit term, and the two functionals have no added dispersion term. The values are for supercells with no spin polarisation, and a state with opposite moments on two parts of the defect can be lower. A charged cell has a uniform background, and no correction, which would nearly cancel in a barrier.", "check_against_measurements": "The measured barriers were of guests and vacancies, mostly in silicon, all under 2.1 eV, and none of a halogen. RPA+ and CCSD(T) came no nearer than r²SCAN. The search can miss a lower form or path, which no later method would mend, and a measured barrier can include trapping or be along a harder direction.", "methods": [{"method": "r²SCAN", "program": "dft", "how": "Plane-wave PAW DFT, on the host's r²SCAN lattice, with the supercell fixed and all atoms free. Forms were relaxed from many starts and joined by climbing-image elastic bands, in r²SCAN at 420 eV, in 128 sites with one mean-value k-point. The search then went on from its low forms and hops in 432 sites with the Γ point. In all it took 64 relaxations and 56 bands in r²SCAN. r²SCAN's barrier is from single points on the deciding structures, at 520 eV with one mean-value k-point. Those runs were made earlier, and aren't among the times below.", "known_error": "It missed 20 measured barriers in covalent semiconductors by 0.11 eV on average (at worst 0.75 too low).", "barrier_eV": 2.48}, {"method": "HSE06", "program": "dft", "how": "r²SCAN's value, plus the change from r²SCAN to HSE06 in self-consistent single points, in 128 sites at 520 eV with one mean-value k-point.", "known_error": "It missed 20 measured barriers in covalent semiconductors by 0.14 eV on average (at worst 0.76 too low).", "barrier_eV": 2.48}, {"method": "RPA+ on r²SCAN's orbitals", "program": "dft", "how": "r²SCAN's value, plus the change from r²SCAN to exact exchange with random-phase correlation and a local short-range correction, evaluated once on r²SCAN's orbitals. That is for the whole cell of 128 sites at 500 eV, without the cores' correlation, at the one k-point (½, ½, 0).", "known_error": "It missed 19 measured barriers in covalent semiconductors by 0.11 eV on average (at worst 0.78 too low). Another k-point moved its change by up to 0.24 eV in a test with a small gap, and by 0.03 or less in four others.", "barrier_eV": 2.29, "each_run_with_its_scf": ["18.6 minutes on 32 vCPUs, with 23 GiB", "20.2 minutes on 32 vCPUs, with 23 GiB"]}, {"method": "RPA+ on HSE06's orbitals", "program": "dft", "how": "HSE06's value, plus the change from HSE06 to exact exchange with random-phase correlation and a local short-range correction, evaluated once on HSE06's orbitals. That is for the whole cell of 128 sites at 500 eV, without the cores' correlation, at the one k-point (½, ½, 0).", "known_error": "It missed 20 measured barriers in covalent semiconductors by 0.11 eV on average (at worst 0.77 too low). Other k-points moved its change by up to 0.05 eV in five hops in Si and Ge.", "barrier_eV": 2.3, "each_run_with_its_scf": ["19.4 minutes on 32 vCPUs, with 29 GiB", "22.9 minutes on 32 vCPUs, with 29 GiB"]}, {"method": "CCSD(T) embedded in RPA+", "program": "dft", "how": "The value in RPA+ on HSE06's orbitals, plus the change when coupled cluster with singles, doubles and perturbative triples replaces it for 46 electrons on and around 1 H and 7 C, in the same cell and at the same k-point. It keeps about 8 to 11 virtual natural orbitals for each occupied one, with an MP2 correction for more. The rest of the crystal stays in RPA+.", "known_error": "It missed 20 measured barriers in covalent semiconductors by 0.11 eV on average (at worst 0.73 too low). A larger region or more virtual orbitals moved it by up to 0.03 eV in five simple closed-shell hops.", "barrier_eV": 2.3, "each_run_with_its_scf_and_rpa": ["39.4 minutes on 32 vCPUs, with 29 GiB", "39.1 minutes on 32 vCPUs, with 29 GiB"]}], "warnings_in_those_runs": {"correlation_precision": "With these settings, the correlated method runs partly below double precision."}, "structures": {"about": "r²SCAN's places in the smaller cell, in Å, of the atoms near the change, at the minimum and then at the saddle, where like atoms are paired by nearness. The saddle needn't lie beside the minimum, so the arrows needn't show a single hop, and an atom's periodic image may be nearer to the guest than the place that is shown. A star marks CCSD(T)'s region.", "unit_cell_ang": [[3.56, 0.0, 0.0], [0.0, 3.56, 0.0], [0.0, 0.0, 3.56]], "supercell_ang": [[0.0, 7.12, 7.12], [7.12, 0.0, 7.12], [7.12, 7.12, 0.0]], "atoms": ["H* 0.00 0.00 0.00 → -0.25 -0.96 -0.30", "C* 0.67 -0.67 0.66 → 0.44 -0.66 0.44", "C* -0.67 0.67 -0.66 → -0.58 0.68 -0.56", "C* -1.38 -0.40 -1.38 → -1.36 -0.38 -1.35", "C* 1.38 -1.38 -0.40 → 1.42 -1.42 -0.43", "C* -0.40 -1.38 1.38 → -0.43 -1.41 1.41", "C* 0.45 -2.21 -1.32 → 0.47 -2.24 -1.34", "C* -1.32 -2.21 0.45 → -1.34 -2.24 0.47", "C -0.45 -1.32 -2.21 → -0.43 -1.31 -2.21", "C 0.40 1.38 -1.38 → 0.41 1.38 -1.35", "C 1.38 0.40 1.38 → 1.32 0.44 1.32", "C -1.38 1.38 0.40 → -1.36 1.39 0.42", "C -2.21 -1.32 -0.45 → -2.21 -1.31 -0.43", "C -0.44 -3.11 -0.44 → -0.43 -3.12 -0.43", "C 1.32 0.45 -2.21 → 1.33 0.45 -2.21", "C -1.32 -0.44 2.21 → -1.32 -0.45 2.22", "C 0.45 1.32 2.21 → 0.44 1.33 2.20", "C 2.21 1.32 0.45 → 2.20 1.33 0.44", "C 2.21 -0.45 -1.32 → 2.23 -0.46 -1.32", "C 1.32 2.22 -0.45 → 1.32 2.23 -0.45", "C -2.22 0.45 1.32 → -2.22 0.45 1.33", "C -0.45 2.22 1.32 → -0.45 2.24 1.33", "C 2.26 -2.26 0.45 → 2.27 -2.26 0.45", "C 0.44 -0.44 -3.11 → 0.45 -0.44 -3.11", "C 0.45 -2.26 2.26 → 0.45 -2.26 2.26", "C -3.11 -0.44 0.44 → -3.11 -0.44 0.45", "C -2.26 0.45 -2.26 → -2.24 0.46 -2.24", "C 1.35 -3.13 1.35 → 1.35 -3.14 1.35", "C 3.11 0.44 -0.44 → 3.11 0.44 -0.44", "C 0.44 3.11 0.44 → 0.44 3.12 0.44", "C -0.44 0.44 3.11 → -0.44 0.44 3.11", "C 0.45 -4.01 0.45 → 0.45 -4.01 0.45", "C 2.26 -0.44 2.26 → 2.22 -0.45 2.22", "C -0.45 2.26 -2.26 → -0.44 2.26 -2.25", "C -2.26 2.26 -0.45 → -2.26 2.26 -0.44", "C -1.33 -2.22 -3.11 → -1.33 -2.21 -3.10", "C -3.11 -2.22 -1.33 → -3.10 -2.21 -1.33"]}, "run_times": ["r²SCAN single point, in the DFT code, 2 runs (129 atoms): 7 to 8 s each on 16 vCPUs (AMD EPYC).", "HSE06 single point, in the DFT code, 2 runs (129 atoms): 28 s each on 16 vCPUs (AMD EPYC).", "RPA+ single point on r²SCAN's orbitals, in the DFT code, 2 runs (129 atoms): 1,116 to 1,215 s each on 32 vCPUs (AMD EPYC).", "RPA+ single point on HSE06's orbitals, in the DFT code, 2 runs (129 atoms): 1,166 to 1,372 s each on 32 vCPUs (AMD EPYC).", "CCSD(T) within RPA+ single point on HSE06's orbitals, in the DFT code, 2 runs (129 atoms): 2,348 to 2,367 s each on 32 vCPUs (AMD EPYC)."]}